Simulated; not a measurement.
{"material": "P6/mmm BaAg₅(0001) on R-3m SmSI(0001)", "family": "metals on semiconductors and insulators", "design": {"substrate": "SmSI", "film": "BaAg5", "fit": 1}, "method": "One abrupt interface between two stoichiometric slabs in vacuum, at 0 K, with the film strained to the substrate. Indices are on the axes of each space group's standard setting. Each crystal was relaxed beforehand in r²SCAN+rVV10 in VASP. The learned potential PET-MAD ranked its faces and endings, and with D3 chose the arrangement, and but for magnetic metals and some other magnets set the film's thinning and inner displacements and each slab's far face, which DFT holds as they are. r²SCAN+rVV10 in our DFT code (PAW, 480 eV, dipole correction) relaxed up to 6 Å on each side of the interface, and the same atoms of each slab alone, for up to three pairs of endings. The values are those of the pair with the highest work of separation less the cost of its two cuts, which is the potential's less what the bare slabs gain in DFT. Band edges are those of the unstrained bulk crystals in HSE06, plus any spin–orbit shift from r²SCAN in VASP, lined up by the atoms' potentials in each slab's middle, and followed to the interface along any field there.", "check_against_measurements": {"summary": "The barriers were compared with published measurements on 249 pairs, whatever face was measured and with a pair's two barriers related by its measured gap, and were 0.45 eV off for electrons and 0.53 for holes (root mean square), with the largest misses on wide gaps. Their differences between two substrates under one metal beat predicting none, though for electrons only narrowly without the gaps of over 5 eV, but those between two metals on one substrate didn't: they were 0.44 eV off against 0.38, though 70% of those measured at 0.2 eV or more had the right sign. The works were compared with those of 62 pairs, mostly from liquid drops on ceramics or glass and then raised by 28% (the median by which the solid metals' calculated surface energies exceed their liquids' measured surface tensions), and were 0.76 J/m² too high on average, most of all on nitrides, SiC and diamond, and their differences were worse than predicting none (1.04 against 0.54 J/m²). The dipole is unchecked. Where two metals' barriers were calculated to differ by 0.65 eV or more, the measured difference was typically a third of that, so a ranking of metals is the calculation's, and may not hold in real contacts. The 25 electron barriers that were calculated at 0.6 eV or less, with 1.5 eV or more for holes, were 0.5 eV too low on average. About a fifth of the library was added after this comparison: most of its magnets, ordered alloys and semimetals, every crystal of over 24 atoms, and those with Pr, Nd or a noble gas. Eleven electron barriers with those metals, seven of them Cr's, were then 0.77 eV off, or 0.43 without Cr on BN, which was 2.2 eV too low. Three more were stopped unfinished.", "properties": {"electron barrier": {"bar": "missed, with an error in a change of substrate of 0.63 eV, against a bar of 0.40 and 1.31 for predicting no change", "least_change_taken_as_resolved": "0.65 eV"}, "hole barrier": {"bar": "missed, with an error in a change of substrate of 0.80 eV, against a bar of 0.40 and 1.71 for predicting no change", "least_change_taken_as_resolved": "0.8 eV"}}, "failed": {"a barrier's change between two metals on one substrate": "an error of 0.44 eV, against a bar of 0.40 and 0.38 for predicting no change", "work of separation": "an error in a change of 1.04 J/m², against a bar of 0.45 and 0.54 for predicting no change"}}, "known_limit": "Against measurements of liquid metals on crystals with a gap, this method's works of separation did worse than predicting no change. They are those of ideal, clean faces, and can be many times the measured ones, above all on diamond, SiC and nitrides. Where our DFT code holds a lanthanide's 4f shell in the core, it uses pslibrary's PAW files with an added f projector. That projector was set by agreement with VASP, so a repeat in VASP isn't wholly independent.", "warnings": ["The 4f electrons of Sm are held in the core, as for a trivalent atom, by pslibrary's PAW files with an added f projector that was set by agreement with VASP.", "Nothing tests how far the two crystals would react in time, or whether this interface could be grown. Other faces, endings or oxygen contents can give very different values."], "caution": "Some of these results are doubtful; see the notes after them.", "substrate": {"formula": "SmSI", "space_group": "R-3m", "lattice_lengths_A": [4.557, 4.557, 32.732], "face": "(0001)", "cells_in_the_ending": 1, "outer_planes_before_relaxing": "I, Sm at 2.0 Å, S at 2.8 Å", "on_the_relaxed_bare_face": "each element's outermost atom lies at a depth of 0.0 Å for I, 2.0 Å for Sm and 2.8 Å for S", "hse06_gap_eV": 3.18, "r2scan_rvv10_gap_without_spin_orbit_coupling_eV": 2.68, "spin_orbit_coupling_included": true, "bare_ionisation_energy_eV": 6.58, "bare_electron_affinity_eV": 3.41}, "film": {"formula": "BaAg5", "space_group": "P6/mmm", "lattice_lengths_A": [5.825, 5.825, 4.541], "face": "(0001)", "cells_in_the_ending": 1, "outer_planes_before_relaxing": "BaAg₂, Ag₃ at 2.3 Å", "on_the_relaxed_bare_face": "each element's outermost atom lies at a depth of 0.0 Å for Ba and 0.3 Å for Ag", "note": "The lattice lengths are the unstrained crystal's, and the bare levels the strained film's.", "bare_work_function_eV": 3.04}, "fit": "4 cells of BaAg₅(0001) on 7 of SmSI(0001), with [2-1-10] along [41-50], in 125.9 Å² and 156 atoms; the film is strained by +3.5% and +3.5% in the plane and −3.1% along its normal", "values": {"electron_barrier_eV": 0.34, "hole_barrier_eV": 2.83, "work_of_separation_J_per_m2": 0.36, "shortest_distance_across_A": 3.25, "interface_dipole_eV": -0.71}, "standard_errors": {"electron_barrier_eV": 0.2, "hole_barrier_eV": 0.2, "interface_dipole_eV": 0.2}, "definitions": {"electron_barrier_eV": "The substrate's conduction edge less the Fermi level.", "hole_barrier_eV": "The Fermi level less the substrate's valence edge.", "work_of_separation_J_per_m2": "The energy to part the interface into two relaxed slabs, with the film still strained.", "shortest_distance_across_A": "The shortest distance between an atom of the substrate and one of the film.", "interface_dipole_eV": "How far joining raises the film's levels against the substrate's, from where a common vacuum level puts them.", "standard_errors": "Rough allowances for tied endings, a field in a slab, charge in r²SCAN's bands or a semimetal's gap on the k-mesh. They aren't statistical, and leave out the method's own error."}, "search": ["the learned potential PET-MAD, with D3's dispersion, relaxed 32 placings of 2 pairs of endings, and has a work of separation of 0.52 J/m² for this one", "SmSI ends, before relaxing and in one cell of its face, in I, Sm at 2.0 Å, S at 2.8 Å", "BaAg₅ ends, before relaxing and in one cell of its face, in BaAg₂, Ag₃ at 2.3 Å", "the potential has no spin, and was given Y in place of Sm"], "other_endings": ["in the same DFT with BaAg₅ ending in Ag₃, BaAg₂ at 2.3 Å, which ranks 0.04 J/m² behind: electron barrier 0.41 eV, hole barrier 2.77 eV, dipole +0.27 eV and work of separation 0.34 J/m², with a bare work function of 4.09 eV for BaAg₅ and Ag–I nearest across (its joined cell's furthest atom, of Ba, moved 0.18 Å)"], "bonding": "shortest distance across 3.25 Å (Ag–I, the film's atom first); contacts within 1.17 times their covalent radii and 0.7 Å of both atoms' shortest: Ag–I 0.8 per nm² at 3.25 Å, Ba–I 6.4 per nm² at 3.47–4.11 Å", "structure": {"cell_A": [[-2.278, 11.839, 0.0], [-9.113, -7.892, 0.0], [0.0, 0.0, 46.08]], "symbols": "I Sm S S Sm I I Sm S S Sm I I Sm S S Sm I I Sm S S Sm I I Sm S S Sm I I Sm S S Sm I I Sm S S Sm I I Sm S S Sm I I Sm S S Sm I I Sm S S Sm I I Sm S S Sm I I Sm S S Sm I I Sm S S Sm I I Sm S S Sm I Ag Ag Ag Ba Ag Ag Ag Ag Ag Ba Ag Ag Ag Ag Ag Ba Ag Ag Ag Ag Ag Ba Ag Ag Ag Ag Ag Ba Ag Ag Ag Ag Ag Ba Ag Ag Ag Ag Ag Ba Ag Ag Ag Ag Ag Ba Ag Ag Ag Ag Ag Ba Ag Ag Ag Ag Ag Ba Ag Ag Ag Ag Ag Ba Ag Ag Ag Ag Ag Ba Ag Ag", "substrate_atoms": 84, "positions_from_the_learned_potential_A": [[-4.56, 0.0, 6.8], [-6.84, -1.32, 8.75], [-4.56, -2.63, 9.47], [-6.84, -1.32, 11.47], [-4.56, -2.63, 12.24], [-6.84, -3.95, 14.24], [-6.84, -1.32, 17.55], [-4.56, -2.63, 19.56], [-6.84, -3.95, 20.32], [-4.55, -2.62, 22.37], [-4.58, 0.01, 22.98], [-6.87, -1.33, 24.98], [-6.84, 3.95, 6.8], [-9.11, 2.63, 8.75], [-6.83, 1.32, 9.47], [-9.11, 2.63, 11.47], [-6.84, 1.32, 12.24], [-9.11, 0.0, 14.24], [-9.11, 2.63, 17.55], [-6.84, 1.32, 19.56], [-9.11, 0.0, 20.32], [-6.85, 1.34, 22.38], [-6.83, 3.97, 22.99], [-9.14, 2.69, 25.12], [-2.28, 3.95, 6.8], [-4.56, 2.63, 8.75], [-2.28, 1.32, 9.47], [-4.56, 2.63, 11.47], [-2.28, 1.32, 12.24], [-4.56, 0.0, 14.24], [-4.56, 2.63, 17.55], [-2.28, 1.32, 19.56], [-4.56, 0.0, 20.32], [-2.28, 1.29, 22.39], [-2.26, 3.92, 22.99], [-4.56, 2.6, 25.08], [-4.56, 7.89, 6.8], [-6.84, 6.58, 8.75], [-4.56, 5.26, 9.47], [-6.84, 6.58, 11.47], [-4.56, 5.26, 12.24], [-6.84, 3.95, 14.24], [-6.84, 6.58, 17.55], [-4.56, 5.26, 19.56], [-6.84, 3.95, 20.32], [-4.53, 5.26, 22.4], [-4.56, 7.89, 22.99], [-6.82, 6.63, 24.95], [-6.84, -3.95, 6.8], [-9.11, -5.26, 8.75], [-9.11, 5.26, 9.47], [-9.11, -5.26, 11.47], [-9.11, 5.26, 12.24], [-11.39, 3.95, 14.24], [-9.11, -5.26, 17.55], [-9.11, 5.26, 19.56], [-11.39, 3.95, 20.32], [-9.11, 5.26, 22.37], [-6.84, -3.94, 22.98], [-9.08, -5.28, 24.98], [-9.11, 0.0, 6.8], [-2.28, 6.58, 8.75], [-9.11, -2.63, 9.47], [-2.28, 6.58, 11.47], [-9.11, -2.63, 12.24], [-2.28, 3.95, 14.24], [-2.28, 6.58, 17.55], [-9.11, -2.63, 19.56], [-2.28, 3.95, 20.32], [-9.13, -2.62, 22.37], [-9.12, 0.01, 23.0], [-2.21, 6.6, 25.15], [-9.11, -7.89, 6.8], [-2.28, -1.32, 8.75], [-2.28, 9.21, 9.47], [-2.28, -1.32, 11.47], [-2.28, 9.21, 12.24], [-4.56, 7.89, 14.24], [-2.28, -1.32, 17.55], [-2.28, 9.21, 19.56], [-4.56, 7.89, 20.32], [-2.28, 9.21, 22.41], [-11.38, 3.95, 22.99], [-2.27, -1.36, 25.14], [-4.99, -3.26, 39.28], [-3.85, 4.63, 39.27], [-4.42, 7.59, 39.28], [-6.7, 5.61, 37.28], [-5.55, 8.9, 37.11], [-3.28, 6.28, 37.11], [-4.99, -3.27, 34.93], [-3.85, 4.62, 34.93], [-4.42, 7.58, 34.93], [-6.63, 5.66, 32.68], [-5.55, 8.99, 32.72], [-3.21, 6.27, 32.72], [-5.0, -3.18, 30.6], [-3.74, 4.6, 30.58], [-4.23, 7.75, 30.61], [-7.1, 5.24, 28.05], [-5.72, 8.4, 28.36], [-3.86, 6.2, 28.36], [-6.13, 2.66, 39.28], [-2.71, -1.29, 39.27], [-3.28, 1.67, 39.28], [-5.56, -0.31, 37.28], [-4.42, 2.98, 37.11], [-2.14, 0.36, 37.11], [-6.13, 2.65, 34.93], [-2.71, -1.3, 34.93], [-3.28, 1.66, 34.93], [-5.66, -0.3, 32.6], [-4.42, 2.98, 32.75], [-2.25, 0.29, 32.72], [-6.11, 2.79, 30.55], [-2.69, -1.3, 30.33], [-3.38, 1.61, 30.55], [-4.88, -0.37, 27.69], [-4.34, 3.06, 28.36], [-1.88, 0.93, 28.39], [-0.44, 0.68, 39.28], [-8.41, 0.68, 39.27], [-8.98, 3.64, 39.28], [-2.14, 9.56, 37.28], [-10.11, 4.96, 37.11], [-7.84, 2.33, 37.11], [-0.43, 0.68, 34.93], [-8.41, 0.68, 34.93], [-8.98, 3.64, 34.93], [-2.14, 9.58, 32.78], [-10.0, 4.96, 32.71], [-7.84, 2.41, 32.71], [-0.4, 0.45, 30.67], [-8.67, 0.76, 30.63], [-9.02, 3.6, 30.36], [-2.14, 9.49, 27.98], [-8.21, -6.62, 28.39], [-7.46, 1.84, 28.4], [-1.57, 6.6, 39.28], [-7.27, -5.24, 39.27], [-7.84, -2.28, 39.28], [-1.0, 3.64, 37.28], [-8.97, -0.96, 37.11], [-6.7, -3.59, 37.11], [-1.57, 6.6, 34.93], [-7.27, -5.24, 34.93], [-7.84, -2.28, 34.93], [-1.0, 3.55, 32.68], [-9.05, -1.01, 32.73], [-6.7, -3.63, 32.75], [-1.58, 6.63, 30.35], [-7.15, -5.23, 30.5], [-7.97, -2.45, 30.6], [-1.04, 4.23, 27.88], [-8.24, -0.86, 28.44], [-6.58, -3.41, 28.35]], "relaxed_positions_A": [[-4.56, 0.0, 6.8], [-6.84, -1.32, 8.75], [-4.56, -2.63, 9.47], [-6.84, -1.32, 11.47], [-4.56, -2.63, 12.24], [-6.84, -3.95, 14.24], [-6.84, -1.32, 17.55], [-4.56, -2.63, 19.56], [-6.84, -3.95, 20.32], [-4.54, -2.63, 22.41], [-4.57, 0.01, 23.07], [-6.86, -1.34, 25.13], [-6.84, 3.95, 6.8], [-9.11, 2.63, 8.75], [-6.83, 1.32, 9.47], [-9.11, 2.63, 11.47], [-6.84, 1.32, 12.24], [-9.11, 0.0, 14.24], [-9.11, 2.63, 17.55], [-6.84, 1.32, 19.56], [-9.11, 0.0, 20.32], [-6.85, 1.32, 22.41], [-6.82, 3.95, 23.08], [-9.13, 2.66, 25.23], [-2.28, 3.95, 6.8], [-4.56, 2.63, 8.75], [-2.28, 1.32, 9.47], [-4.56, 2.63, 11.47], [-2.28, 1.32, 12.24], [-4.56, 0.0, 14.24], [-4.56, 2.63, 17.55], [-2.28, 1.32, 19.56], [-4.56, 0.0, 20.32], [-2.28, 1.29, 22.41], [-2.28, 3.93, 23.08], [-4.57, 2.61, 25.19], [-4.56, 7.89, 6.8], [-6.84, 6.58, 8.75], [-4.56, 5.26, 9.47], [-6.84, 6.58, 11.47], [-4.56, 5.26, 12.24], [-6.84, 3.95, 14.24], [-6.84, 6.58, 17.55], [-4.56, 5.26, 19.56], [-6.84, 3.95, 20.32], [-4.54, 5.26, 22.42], [-4.55, 7.89, 23.09], [-6.84, 6.61, 25.11], [-6.84, -3.95, 6.8], [-9.11, -5.26, 8.75], [-9.11, 5.26, 9.47], [-9.11, -5.26, 11.47], [-9.11, 5.26, 12.24], [-11.39, 3.95, 14.24], [-9.11, -5.26, 17.55], [-9.11, 5.26, 19.56], [-11.39, 3.95, 20.32], [-9.11, 5.25, 22.4], [-6.84, -3.94, 23.06], [-9.09, -5.27, 25.12], [-9.11, 0.0, 6.8], [-2.28, 6.58, 8.75], [-9.11, -2.63, 9.47], [-2.28, 6.58, 11.47], [-9.11, -2.63, 12.24], [-2.28, 3.95, 14.24], [-2.28, 6.58, 17.55], [-9.11, -2.63, 19.56], [-2.28, 3.95, 20.32], [-9.13, -2.63, 22.41], [-9.11, 0.0, 23.09], [-2.23, 6.58, 25.26], [-9.11, -7.89, 6.8], [-2.28, -1.32, 8.75], [-2.28, 9.21, 9.47], [-2.28, -1.32, 11.47], [-2.28, 9.21, 12.24], [-4.56, 7.89, 14.24], [-2.28, -1.32, 17.55], [-2.28, 9.21, 19.56], [-4.56, 7.89, 20.32], [-2.28, 9.2, 22.43], [-11.39, 3.94, 23.09], [-2.29, -1.33, 25.26], [-4.98, -3.26, 39.31], [-3.84, 4.63, 39.31], [-4.41, 7.59, 39.31], [-6.68, 5.61, 37.32], [-5.54, 8.91, 37.15], [-3.27, 6.28, 37.15], [-4.97, -3.26, 34.97], [-3.84, 4.63, 34.97], [-4.4, 7.59, 34.97], [-6.64, 5.67, 32.8], [-5.53, 8.97, 32.75], [-3.21, 6.26, 32.76], [-4.98, -3.2, 30.62], [-3.79, 4.63, 30.61], [-4.29, 7.68, 30.63], [-7.0, 5.34, 28.34], [-5.67, 8.46, 28.38], [-3.77, 6.21, 28.36], [-6.12, 2.66, 39.31], [-2.7, -1.29, 39.31], [-3.27, 1.67, 39.31], [-5.54, -0.3, 37.32], [-4.4, 2.99, 37.15], [-2.13, 0.36, 37.15], [-6.11, 2.65, 34.97], [-2.7, -1.29, 34.97], [-3.27, 1.67, 34.97], [-5.59, -0.3, 32.73], [-4.43, 2.98, 32.76], [-2.2, 0.3, 32.75], [-6.1, 2.66, 30.54], [-2.66, -1.31, 30.4], [-3.32, 1.64, 30.57], [-5.08, -0.33, 28.03], [-4.29, 3.1, 28.39], [-1.88, 0.79, 28.39], [-0.42, 0.69, 39.31], [-8.39, 0.69, 39.31], [-8.96, 3.64, 39.31], [-2.13, 9.56, 37.32], [-10.1, 4.96, 37.15], [-7.82, 2.33, 37.15], [-0.42, 0.68, 34.97], [-8.39, 0.68, 34.97], [-8.96, 3.64, 34.97], [-2.11, 9.57, 32.81], [-10.02, 4.96, 32.75], [-7.8, 2.41, 32.75], [-0.39, 0.52, 30.68], [-8.56, 0.73, 30.69], [-9.04, 3.58, 30.45], [-2.18, 9.51, 28.14], [-8.17, -6.66, 28.39], [-7.67, 1.92, 28.4], [-1.56, 6.61, 39.31], [-7.25, -5.23, 39.31], [-7.83, -2.27, 39.31], [-0.99, 3.64, 37.32], [-8.96, -0.96, 37.15], [-6.68, -3.59, 37.15], [-1.56, 6.6, 34.97], [-7.25, -5.24, 34.97], [-7.82, -2.28, 34.97], [-1.0, 3.57, 32.76], [-9.01, -1.03, 32.76], [-6.7, -3.62, 32.77], [-1.57, 6.66, 30.43], [-7.24, -5.22, 30.55], [-7.87, -2.33, 30.59], [-1.01, 4.08, 28.15], [-8.49, -0.8, 28.41], [-6.59, -3.51, 28.39]], "largest_force_eV_per_A": 0.039}, "notes_on_the_results": {"warnings": ["The Fermi level has reached r²SCAN's own conduction band, whose carriers hold it back, so the barriers are less sure. The edges are read just behind the relaxed atoms."]}, "run_times": ["structure search with the learned potential PET-MAD and D3 (156 atoms): 173 s on 16 vCPUs (AMD EPYC).", "r²SCAN+rVV10 potentials and edges of a bulk crystal in our DFT code (6 atoms): 8 s on 16 vCPUs (AMD EPYC).", "HSE06 band edges of a bulk crystal in our DFT code (6 atoms): 45 s on 16 vCPUs (AMD EPYC).", "r²SCAN+rVV10 relaxation of a slab in our DFT code, 5 runs (72 to 156 atoms): 53 to 918 s each on 16 vCPUs (Intel Xeon).", "r²SCAN+rVV10 single point of a slab in our DFT code, 2 runs (156 atoms): 576 to 595 s each on 60 vCPUs (Intel Xeon).", "r²SCAN+rVV10 single point of a slab in our DFT code, 3 runs (72 to 84 atoms): 206 to 328 s each on 16 vCPUs (Intel Xeon)."]}